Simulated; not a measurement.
{"reaction": "Hf(MeCp)2(CH3)2 + Si(OH)(NH2)3 → Hf(OSi(NH2)3)(MeCp)2(CH3) + CH4", "site": "Si(OH)(NH2)3 stands for a silanol on nitride. The surface is silicon nitride.", "what": "Exchange. It breaks Hf–C and H–O, and makes Hf–O and H–C.", "abbreviations": {"MeCp": "methylcyclopentadienyl, C6H7"}, "about": "In area-selective deposition, unwanted growth often starts at a few sites or flaws of the surface that should stay bare. This is one first reaction at such a site, of a precursor, a fragment of one, an inhibitor, a co-reactant or a by-product. The second reactant is a small molecule that stands for one site of a surface, and its other groups only cap the bonds that would go on into the solid. It's free in the gas, so it lacks the solid's stiffness, crowding and neighbouring sites, and a cap that bends round and binds can set a value or a trend. Each molecule is taken as a monomer, though some dimerise, as many of Al's do. The entropies and rates are those of two free molecules, so they don't give a chance of sticking to a surface. The reaction was listed by rule, so the same pair may react faster in another way, and its molecules may never have been made. A complex may be held by a cap, and needn't be the lowest. Formulas show which atoms were joined at the start, and no multiple bonds.", "method": {"program": "PySCF 2.15.1, in Gaussian basis sets with density fitting. Elements beyond Kr have scalar-relativistic core potentials, and lighter ones no relativity.", "search": "The learned potential OrbMol-v2 searched each molecule's shapes, conformers and spins. It sought the path from random guesses with the bonds half made, and by drawing the free molecules together, and followed each saddle down on both sides. Isomers of one complex are taken to interconvert freely.", "structures": "The lowest few forms of each molecule and the lowest path's saddles were relaxed in ωB97X-D3(BJ), in def2-TZVP with def2-SVP on C and H. So were that path's intermediates, and the reactants' complex and the deepest one where the potential binds them by over 34 kJ/mol, in one whole spin. That functional also gave the harmonic vibrations (by finite differences), the dipoles, the Mayer bond orders and the Hirshfeld charges, whose free atoms are spherical, spin-restricted Hartree–Fock ones.", "energies": "Single points on those structures in def2-TZVPD, with no counterpoise correction. ωB97M-V is the main method, and each molecule has the spin that is lowest in it. Open shells are unrestricted, and so is a singlet saddle, pair's complex or molecule with a partly filled d shell, where ωB97X-D3(BJ) finds that lower. Those states were tested for stability only in that functional, from which the others start. The d⁰ molecules of Cr, Ru and Os were tested too, unless a doubt says otherwise, but are taken as open shells only where all four functionals prefer that by 8 kJ/mol or more, since exact exchange favours it. Other singlet molecules are restricted and untested. r²SCAN has no exact exchange, and usually puts barriers too low. Spin–orbit coupling is left out, but for the levels of free O, OH and halogen atoms, which are from separate first-order PBE0 runs in our DFT code.", "thermal_terms": "Ideal gases at 1 bar, of rigid rotors with unscaled harmonic vibrations, each in one conformer. The entropy of modes under about 100 cm⁻¹ is damped by Grimme's formula. All the methods share these terms.", "rates": "Transition-state theory from the free reactants over each saddle, with Eckart's tunnelling. That is in series with their meeting, as hard spheres 5 Å across, and with the products' parting, by detailed balance with such a meeting (or for a single product, with its falling apart at kT/h). They're forward rates, in the limit of high pressure, with any complex in a steady state. An error of 10 kJ/mol changes one eightfold at 300 °C. The shared entropies' error can be tenfold too, and isn't in the spread."}, "known_errors": ["Against measurements on small molecules, ωB97M-V missed three of our five marks. Its reaction enthalpies are off by 7 kJ/mol on average (8%) in 27 cases with no transition metal, which passed, and by 20 (24%) in 14 with one, which missed. Its 16 rates of abstraction are off threefold on average, which passed. Its 12 other rates are off twentyfold, and their changes between like cases by 106%, which missed. The worst are its only two of transition metals: Ti(NMe2)4 with NH3 is ten million times too slow, for no known reason, and Fe(CO)4 with H2, which changes spin, 20,000 times too fast. Its 20 activation energies are off by 7 kJ/mol (42%), which missed. In that order CCSD(T), which lacks that Ti case, is off by 6%, 16%, elevenfold, eightfold and 21%. Four more cases have no calculated rate. Nearly all the rates are of silanes and germanes, and none is of Mo, W, Ru, Rh or Ir, nor of an exchange between centres, a silylation, an addition to an oxo or a transfer of O.", "In 47 random cases with a rate, most of them small, a separate search from other random starts gave one over ten times higher in 1 (2%), by 300,000 times, and over ten times lower in 2.", "DFT refines only the potential's lowest saddle for a stage, unless that fails. ", "No site's model was checked against a measurement on a surface. So a small difference between two sites may be chance."], "molecules": {"Hf(MeCp)2(CH3)2": {"spin": "singlet", "reacting_bonds": ["Hf–C 2.26 Å, order 1.08"], "charges_e": ["Hf +0.53"], "dipole_D": 1.94, "symmetry_number": 2}, "Si(OH)(NH2)3": {"spin": "singlet", "reacting_bonds": ["H–O 0.96 Å, order 0.94"], "dipole_D": 1.44, "symmetry_number": 1}, "Hf(OSi(NH2)3)(MeCp)2(CH3)": {"spin": "singlet", "reacting_bonds": ["Hf–O 1.96 Å, order 0.97"], "charges_e": ["Hf +0.58"], "dipole_D": 0.91, "symmetry_number": 1}, "CH4": {"spin": "singlet", "reacting_bonds": ["H–C 1.10 Å, order 1.00"], "dipole_D": 0.0, "symmetry_number": 12}}, "reaction_enthalpy_at_298_K_kJ_mol": {"ωB97M-V": -197.8, "PW6B95-D3(BJ)": -202.7, "PBE0-D3(BJ)": -195.0, "r²SCAN-D4": -201.8, "range": "7.7 kJ/mol, 4% of their mean size", "signs": "agree"}, "of_which_zero_point_kJ_mol": 0.8, "reaction_entropy_at_298_K_J_mol_K": -48.1, "ωB97M-V_reaction_free_energy_at_1_bar_kJ_mol": {"100 °C": -178.9, "200 °C": -172.3, "300 °C": -165.3, "400 °C": -158.1}, "paths": [{"whole_spin": "singlet", "tries": 224, "path": "The lowest found. A lower one may exist.", "stages": [{"saddle_between": "the reactants' complex and the products' complex, by descents on the potential, whose saddle is like this one", "imaginary_mode_cm-1": "552i", "enthalpy_over_the_free_reactants_at_298_K_kJ_mol": {"ωB97M-V": 8.5, "PW6B95-D3(BJ)": 0.4, "PBE0-D3(BJ)": 4.3, "r²SCAN-D4": 1.6, "range": "8.1 kJ/mol, of values near zero", "signs": "too near zero to tell"}, "of_which_zero_point_kJ_mol": 3.1, "entropy_at_298_K_J_mol_K": -219.9, "parting": ["Hf–C 2.55 Å, order 0.69", "H–O 1.08 Å, order 0.53"], "forming": ["Hf–O 2.26 Å, order 0.42", "H–C 1.52 Å, order 0.33"], "other_bonds_between_the_two": ["Hf–H 2.19 Å, order 0.16"], "charge_on_the_first_reactants_atoms_e": 0.01, "structure_Å": "Hf 0.00 0.00 0.00; C 1.51 -0.07 -1.75; H 1.81 -1.09 -2.05; H 2.44 0.48 -1.53; H 1.08 0.41 -2.65; C -1.07 1.74 1.52; H -1.71 0.96 1.96; H -0.47 2.17 2.34; H -1.76 2.54 1.19; C -1.56 1.26 -2.97; H -2.55 1.56 -3.35; H -1.06 2.16 -2.56; H -0.97 0.90 -3.82; C -1.70 0.19 -1.92; C -1.14 -1.11 -1.97; H -0.54 -1.51 -2.78; C -1.51 -1.81 -0.80; H -1.25 -2.84 -0.57; C -2.29 -0.93 0.00; H -2.74 -1.16 0.96; C -2.41 0.30 -0.70; H -2.95 1.18 -0.36; C -0.83 -2.62 2.41; H -1.63 -2.04 2.90; H -1.29 -3.23 1.62; H -0.42 -3.31 3.16; C 0.25 -1.72 1.89; C 1.20 -2.02 0.87; H 1.23 -2.92 0.27; C 2.16 -0.97 0.84; H 3.03 -0.93 0.18; C 1.77 0.01 1.77; H 2.27 0.96 1.96; C 0.60 -0.46 2.43; H 0.06 0.05 3.22; N 3.00 2.84 0.06; H 3.30 1.89 0.00; H 3.79 3.47 0.06; Si 1.60 3.31 -0.82; N 1.25 4.88 -0.26; H 0.58 5.46 -0.73; H 1.35 5.12 0.71; N 1.62 3.42 -2.54; H 1.54 2.57 -3.07; H 2.26 4.06 -2.98; O 0.46 2.15 -0.52; H -0.17 2.15 0.36"}]}], "rates": {"°C": [100, 200, 300, 400], "log10_rate_constant_cm3_per_molecule_and_s": {"ωB97M-V": [-19.1, -18.9, -18.7, -18.6], "PW6B95-D3(BJ)": [-18.0, -18.0, -18.0, -17.9], "PBE0-D3(BJ)": [-18.6, -18.4, -18.3, -18.2], "r²SCAN-D4": [-18.2, -18.1, -18.1, -18.0], "range": [1.1, 0.9, 0.7, 0.7]}, "ωB97M-V_log10_chance_per_collision": [-9.5, -9.3, -9.2, -9.1], "ωB97M-V_limited_at_300_°C_by": "a saddle", "ωB97M-V_tunnelling_factor_at_the_highest_saddle": [1.2, 1.1, 1.1, 1.1]}, "run_times": ["search over shapes, conformers and spins, with the learned potential OrbMol-v2, 2 runs (35 to 42 atoms): 327 to 562 s each on 16 vCPUs (AMD EPYC).", "ωB97X-D3(BJ) relaxations and vibrations, and single points in four functionals, in PySCF (35 atoms): 4,568 s on 16 vCPUs (AMD EPYC).", "search over shapes, conformers and spins, with the learned potential OrbMol-v2, 2 runs (5 to 12 atoms): 9 to 25 s each on 4 vCPUs (Intel Xeon).", "ωB97X-D3(BJ) relaxations and vibrations, and single points in four functionals, in PySCF (12 atoms): 212 s on 8 vCPUs (AMD EPYC).", "ωB97X-D3(BJ) relaxations and vibrations, and single points in four functionals, in PySCF (42 atoms): 10,272 s on 32 vCPUs (AMD EPYC).", "ωB97X-D3(BJ) relaxations and vibrations, and single points in four functionals, in PySCF (5 atoms): 15 s on 4 vCPUs (AMD EPYC).", "search for a reaction's path, with the learned potential OrbMol-v2 (47 atoms): 4,362 s on 16 vCPUs (AMD EPYC).", "ωB97X-D3(BJ) saddle search and vibrations, and single points in four functionals, in PySCF (47 atoms): 14,770 s on 32 vCPUs (AMD EPYC).", "search for a reaction's path, with the learned potential OrbMol-v2 (47 atoms): 2,338 s on 32 vCPUs (Intel Xeon)."]}